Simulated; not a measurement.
{"property": "segregation of a dopant, solute or vacancy to a planar fault", "host": "CdS", "host_structure": "wurtzite", "fault": "I2 stacking fault on (0 0 0 1)", "guest": "Zn on a site of Cd, neutral", "series": ["Guests on sites of Cd at the I2 stacking fault on (0 0 0 1) in wurtzite CdS"], "definition": "A segregation energy is that of the cell with the guest at a site, less that with it at the reference, 13.1 Å from the fault's middle. A negative one means that the fault binds the guest. The record is for this charge alone, which needn't be the stable one.", "method": "r²SCAN, with plane waves and PAW, in a fixed periodic cell of 192 sites, in which the faults lie 27 Å apart and the guest 14.4 Å from its images. The learned potential PET-MAD, which knows no charge, relaxed 20 starts, with the guest or its neighbours pushed off each site. r²SCAN relaxed every atom, from each ideal site, shaken and without symmetry. The plane waves faded out smoothly about a cutoff of 390 eV, with Gaussian smearing of 0.01 eV, and energies are taken to zero width. The k-mesh was 2×2×1, shifted off Γ. The DFT code's search for lower electronic states ran on each final structure, and included magnetic ones. HSE06 and PBEsol repeated the main sites as single points on r²SCAN's structures, at 300 and 300 eV. The structures were scaled by 0.991 for PBEsol, which brings the pure host to that functional's own volume. There is no spin–orbit coupling, and no vibration or temperature. Neighbours are listed out to 3.10 Å, or to 1.22 times the nearest one's distance if that is more.", "known_errors": "No segregation energy has been checked against a measurement. Wider or longer cells moved ten guests' energies by 0.003 eV (3%) on average, and at most by 0.019. A search with about three times the starts, and harder shakes, changed one of 32 cases drawn at random by over 0.01 eV: an interstitial H, by 0.08. None of those guests had a lone pair.", "segregation_energy_on_the_site_nearest_the_fault's_middle_eV": {"r2SCAN": -0.002, "HSE06": 0.0, "PBEsol": -0.003}, "agreement": "Every method is within 0.01 of zero.", "lowest_site_near_the_fault": {"height_ang": -2.97, "segregation_energy_eV": {"r2SCAN": -0.005, "HSE06": -0.004, "PBEsol": -0.006}}, "sites": [{"height_ang": 0.42, "segregation_energy_eV": {"r2SCAN": -0.002, "HSE06": 0.0, "PBEsol": -0.003}, "r2SCAN": {"without_the_guest": {"stacking": "cubic", "neighbours_ang": "3 S at 2.545, 1 S at 2.550", "bader_charge_e": 0.94}, "neighbours_ang": "4 S at 2.370", "move_off_the_site_ang": 0.01, "bader_charge_e": 0.98, "gap_on_a_mesh_that_misses_the_band_edges_eV": 2.19}}, {"height_ang": -2.97, "segregation_energy_eV": {"r2SCAN": -0.005, "HSE06": -0.004, "PBEsol": -0.006}, "r2SCAN": {"without_the_guest": {"stacking": "cubic", "neighbours_ang": "3 S at 2.544, 1 S at 2.550", "bader_charge_e": 0.94}, "neighbours_ang": "4 S at 2.369", "move_off_the_site_ang": 0.01, "bader_charge_e": 0.98, "gap_on_a_mesh_that_misses_the_band_edges_eV": 2.19}}, {"height_ang": 3.8, "segregation_energy_eV": {"r2SCAN": 0.002}, "r2SCAN": {"without_the_guest": {"stacking": "hexagonal", "neighbours_ang": "4 S at 2.547", "bader_charge_e": 0.94}, "neighbours_ang": "4 S at 2.370", "move_off_the_site_ang": 0.01, "bader_charge_e": 0.98, "gap_on_a_mesh_that_misses_the_band_edges_eV": 2.18}}, {"height_ang": 10.57, "segregation_energy_eV": {"r2SCAN": 0.0}, "r2SCAN": {"without_the_guest": {"stacking": "hexagonal", "neighbours_ang": "4 S at 2.546", "bader_charge_e": 0.95}, "neighbours_ang": "4 S at 2.370", "move_off_the_site_ang": 0.01, "bader_charge_e": 0.98, "gap_on_a_mesh_that_misses_the_band_edges_eV": 2.17}}, {"height_ang": -13.12, "role": "the reference", "stands_at_eV": 0.0, "r2SCAN": {"without_the_guest": {"stacking": "hexagonal", "neighbours_ang": "4 S at 2.546", "bader_charge_e": 0.95}, "neighbours_ang": "4 S at 2.369", "move_off_the_site_ang": 0.01, "bader_charge_e": 0.99, "gap_on_a_mesh_that_misses_the_band_edges_eV": 2.18}}], "change_in_the_fault's_energy_for_each_percent_of_those_sites_mJ_per_m2": {"about": "It's an estimate for dilute guests spread at random, with no segregation. One part sums the energies on the 3 atomic planes of Cd nearest the fault, and is uncertain by about 0.2, from the reference alone. The other is from the fault's own stress, as each per cent changes the lattice by −0.086%, taken as alike along all axes.", "r2SCAN": -0.3, "its_parts": {"from_the_sites": -0.1, "from_the_lattice": -0.2}}, "relaxation_volume_at_the_reference_from_the_cell's_pressure_r2SCAN_ang3": -13.1, "clean_fault_r2SCAN": {"energy_mJ_per_m2": 12.5, "expansion_along_the_normal_ang": 0.011, "volume_for_each_site_ang3": 25.41}, "perfect_crystal_r2SCAN": {"space_group": "P6_3mc (186)", "unstrained_cell_to_which_the_indices_refer": {"a_ang": 4.164, "b_ang": 4.164, "c_ang": 6.765, "alpha": 90.0, "beta": 90.0, "gamma": 120.0}, "bulk_modulus_at_fixed_shape_and_sites_GPa": 60, "unstrained_gap_eV": 1.64}, "structures_r2SCAN": {"about": "The atoms are those nearest the guest, in Å from it, with z along the fault's normal.", "cell_ang": [[12.492, -7.212, 0.0], [0.0, 14.424, 0.0], [-2.082, -1.202, 27.071]], "at_a_height_of_0.42_ang": ["Zn 0.000 0.000 0.000", "S 0.000 0.000 2.369", "S -1.938 -1.119 -0.779", "S 0.000 2.238 -0.779", "S 1.939 -1.119 -0.779", "Cd -2.052 1.185 3.334", "Cd 0.000 -2.369 3.335", "Cd 2.052 1.185 3.334", "Cd -2.052 -1.184 -3.337", "Cd 0.000 2.369 -3.337", "Cd 2.051 -1.184 -3.337", "Cd 2.055 3.559 -0.007", "Cd 4.109 0.001 -0.007", "Cd -2.054 -3.559 -0.007", "Cd 2.054 -3.559 -0.007", "Cd -4.109 0.001 -0.007", "Cd -2.055 3.558 -0.007"], "at_the_reference": ["Zn 0.000 0.000 0.000", "S -0.001 0.000 2.369", "S 1.937 1.119 -0.780", "S -0.001 -2.238 -0.779", "S -1.939 1.119 -0.779", "Cd 2.050 1.184 3.332", "Cd -0.001 -2.368 3.332", "Cd -2.052 1.185 3.331", "Cd 2.052 1.185 -3.337", "Cd 0.000 -2.370 -3.336", "Cd -2.053 1.185 -3.336", "Cd 4.108 -0.004 -0.010", "Cd 2.057 -3.556 -0.009", "Cd 2.050 3.561 -0.009", "Cd -2.052 3.560 -0.010", "Cd -2.059 -3.557 -0.009", "Cd -4.110 -0.004 -0.010", "S -0.001 0.000 -4.245"]}, "run_times": ["r²SCAN relaxation of the perfect crystal, in the DFT code (4 atoms): 13 s on 8 vCPUs (AMD EPYC).", "r²SCAN relaxation of a fault, with single points of it and of the perfect crystal, in the DFT code (16 atoms): 48 s on 16 vCPUs (AMD EPYC).", "a search of a guest's sites and forms on the learned potential PET-MAD (192 atoms): 115 s on 16 vCPUs (AMD EPYC).", "r²SCAN runs of the wide cell without a guest, in the DFT code, 2 runs (192 atoms): 103 to 212 s each on 16 vCPUs (Intel Xeon).", "r²SCAN relaxation and single point of a guest at one site, in the DFT code, 5 runs (192 atoms): 333 to 1,171 s each on 16 vCPUs (AMD EPYC, Intel Xeon).", "HSE06 single points on r²SCAN's structures, in the DFT code (192 atoms): 77 s on one H100.", "PBEsol search for the perfect crystal's volume, in the DFT code (4 atoms): 5 s on 8 vCPUs (AMD EPYC).", "PBEsol single points on r²SCAN's structures, in the DFT code, 3 runs (192 atoms): 266 to 560 s each on 16 vCPUs (Intel Xeon, Intel Xeon 6975P-C, Intel Xeon Platinum 8488C)."]}